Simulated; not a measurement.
{"formula": "Ac2Ni2Se", "space_group": "R-3m", "property": "magnetic ground state among collinear orders", "method": {"name": "r²SCAN+rVV10", "program": "dft", "known_error": "On metals of V to Ni other than oxides and halides in our tests, it told rightly whether a magnet has a net moment or is an antiferromagnet in 82 of 96, made strong magnets' net moments 14% too large on average, and gave moments to 13 of 22 that have no magnetic order."}, "notes": ["The moments are spins alone, and a site's is that within a sphere whose radius is about 0.4 of its atom's shortest bond.", "The values with spin–orbit coupling rest on a further run, with no atom moved and the spins started along c. All the others leave it out.", "Moments that are too large can reverse the polarisation's sign, as they do in iron.", "In our tests, without rVV10, r²SCAN made most magnetic metals' net moments too large, a few by over half. A weak moment can be several times too large, and even a large one may not be real."], "caution": "Some of these results are doubtful; see the notes after them.", "structure": {"cell": {"a": 4.18, "c": 24.891}, "sites": [["Ac", "6c", 0, 0, 0.4189], ["Ni", "6c", 0, 0, 0.1679], ["Se", "3a", 0, 0, 0]], "relaxed_in": "r²SCAN+rVV10", "starting_structure": "a guess, made by putting other elements into another crystal's structure, and relaxing or resizing it with learned potentials"}, "values": {"magnetic_order": "ferromagnetic", "kind_of_order_is_decided_in_this_method": false, "net_moment_μB_per_formula_unit": 0.34, "magnetisation_T": 0.032, "site_moments_μB": {"Ni": 0.25}, "spin_polarisation_at_fermi_level_percent": -38, "with_spin_orbit": {"sizes_of_spin_moments_μB": {"Ni": 0.28}, "net_spin_moment_μB_per_formula_unit": 0.41}, "without_it_on_the_same_k_points": {"sizes_of_spin_moments_μB": {"Ni": 0.27}, "net_spin_moment_μB_per_formula_unit": 0.39}, "list_of_orders": [{"order": "parallel spins", "energy_meV_per_magnetic_atom": 0}, {"order": "spins opposed in all of the Ni–Ni pairs at 8.34 Å", "energy_meV_per_magnetic_atom": 0.1}, {"order": "no moments", "energy_meV_per_magnetic_atom": 2.2}]}, "ground_state": {"method": "r²SCAN+rVV10", "program": "dft", "energy_above_hull_meV_per_atom": 0}, "notes_on_the_results": {"notes": ["By their coarse meshes of k-points, the list's energies can be several meV off.", "The polarisation is averaged over about 0.1 eV, and is negative since it favours the minority spin.", "The magnetic order is undecided, since the lowest states are too close to rank with confidence. One of them has opposed spins and no net moment, and the values are for another. DFT often gives a metal weak moments that the real one lacks, so this one's may not be real.", "No state is clearly lower than this one, of those found from ten collinear starts. The list's distances and energies, per Ni, are from rougher runs with fewer k-points, on the structure relaxed from parallel spins. With the two compared states relaxed and with the full k-points, the best other state lies 0.3 meV per Ni lower. That is so slight that parallel spins are shown by convention."]}}